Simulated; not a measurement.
{"formula": "TiP2O7", "space_group": "C2/c", "property": "effective masses", "method": {"name": "r²SCAN without spin–orbit coupling or phonons, as the bare bands' conductivity masses, averaged over each edge's carriers at 300 K", "program": "The DFT code and BoltzTraP2 26.3.1"}, "notes": ["A carrier's mass is the harmonic mean over directions.", "The distance to the next band is the least at one k-point, among the states within 0.1 eV of the edge.", "Coordinates of k are in the reciprocal axes of the conventional cell.", "The remaining notes are on the crystal's structure and ground state.", "In a wide-gap oxide of Ti, V, Nb, Ta, Mo or W, the gap in r²SCAN is typically 0 to 15% below the measured edge of absorption, by our tests."], "caution": "Some of these results are doubtful; see the notes after them.", "structure": {"cell": {"a": 6.644, "b": 7.738, "c": 9.056, "beta": 103.17}, "sites": [["Ti", "4a", 0, 0, 0], ["P", "8f", 0.1886, 0.3653, 0.2001], ["O", "4e", 0, 0.4592, 0.25], ["O", "8f", 0.1099, 0.1941, 0.1284], ["O", "8f", 0.1471, 0.1575, 0.6536], ["O", "8f", 0.2416, 0.0146, 0.9105]], "relaxed_in": "r²SCAN", "starting_structure": "a guess, made by putting other elements into another crystal's structure, and relaxing or resizing it with learned potentials"}, "values": {"electron_mass_mₑ": 4.6, "electron_masses_by_direction_mₑ": {"at 6° from the normal to the ab plane": 3.6, "along b": 4.6, "at 6° from a": 6.2}, "electron_density_of_states_mass_mₑ": 5.0, "effective_density_of_conduction_states_at_300_K_per_cm3": 2.8e+20, "conduction_bottom_at": "Γ", "distance_to_the_next_conduction_band_eV": 0.03, "hole_mass_mₑ": 5.8, "hole_masses_by_direction_mₑ": {"at 7° from [10−1]": 4.5, "along b": 4.8, "at 11° from [101]": 11}, "hole_density_of_states_mass_mₑ": 7.6, "effective_density_of_valence_states_at_300_K_per_cm3": 5.3e+20, "valence_top_at": "near k = (0.13, 0, 0.25)", "distance_to_the_next_valence_band_eV": 0.0}, "ground_state": {"method": "r²SCAN", "program": "dft", "energy_above_hull_meV_per_atom": 17, "magnetic_order": "none"}, "notes_on_the_results": {"notes": ["The remaining notes are on the crystal's structure and ground state.", "The crystal lies 17 meV per atom above another structure of this formula, one built by analogy with a form of TiAs₂O₇, in space group P2_1/c."], "on_the_method": {"known_error": "We have no test on bands as narrow as its electrons' and holes', whose masses depend strongly on the functional, and whose real carriers often hop as small polarons."}}, "run_times": {"this_property": ["r²SCAN single point with band energies, 5 runs (20 atoms, 45 k-points): from 6 s (bands at 74 k-points) to 40 s (bands at 293 k-points) on 16 vCPUs, summing to 97 s.", "r²SCAN single point with band energies (20 atoms, 45 k-points, bands at 1 k-point): 8 s on 4 vCPUs (Intel Xeon).", "BoltzTraP2, band interpolation and Boltzmann transport (20 atoms, 11 bands, 491 irreducible k-points): 10 s on 4 vCPUs (AMD EPYC).", "Together these used 27 vCPU-minutes."]}}